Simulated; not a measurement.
{"formula": "K5V2S6", "space_group": "C2/c", "property": "orbital make-up of the electronic states", "method": {"name": "r²SCAN+rVV10, with Löwdin's projections of the states", "program": "our DFT code", "known_error": "In our tests on 61 crystals, our DFT code and VASP agreed within 0.05 eV on a centre and 1 point on a share nine times in ten, but another choice of orbitals often changes a share by 10 to 60% of itself, and typically moves a centre by 0.1 eV, or by 0.3 for an early metal's d and 0.7 for a metal's p."}, "notes": ["Our DFT code projects the states on free atoms' orbitals, made orthogonal by Löwdin's method, and our own script averages over energy, so counts and shares are approximate.", "A shell's centre is the mean energy of the middle 80% of its filled states, over all its element's atoms, and its marks are the means around their 10% and 90% points. Its count includes its share of the bonds, so a formally empty shell has one too.", "Energies are from the valence-band top, and states are counted down to −17 eV. A shell may have gaps between its marks, so its centre is a mean and needn't be a level. Weight in a distant band can pull a mark far out, and the centre too.", "The shares of the highest filled and the lowest empty state are means over any states that are degenerate with them. Those within 0.3 eV can differ, since a flatter band nearby can outweigh that state.", "The rest of the states lies in shells that aren't named, such as most elements' outer s, or in no orbital, as between the atoms. Most metals' empty p shells aren't projected on, so their neighbours' counts and shares take in part of that weight.", "The remaining notes are on the crystal's structure and ground state.", "Without a U, the gap in r²SCAN+rVV10 of a compound with moments on an open d shell can be several times too narrow.", "r²SCAN+rVV10 can choose the wrong magnetic order, or give one to a crystal that really has none."], "caution": "The crystal's structure or ground state is in some doubt; see the notes after the results.", "values": {"filled_shells": {"K 3p": {"electrons_per_atom": 6.0, "centre_eV": -14.54, "lower_mark_eV": -14.8, "upper_mark_eV": -14.3}, "V 3d": {"electrons_per_atom": 3.8, "centre_eV": -2.78, "lower_mark_eV": -5.7, "upper_mark_eV": -0.3}, "S 3p": {"electrons_per_atom": 4.9, "centre_eV": -3.25, "lower_mark_eV": -4.4, "upper_mark_eV": -2.1}}, "shares_within_0.3_eV_of_the_valence_band_top_percent": {"V 3d": 70, "S 3p": 25, "the rest": 5}, "shares_within_0.3_eV_of_the_conduction_band_bottom_percent": {"V 3d": 69, "S 3p": 23, "the rest": 8}, "shares_of_the_highest_filled_state_percent": {"V 3d": 71, "S 3p": 25, "the rest": 4}, "shares_of_the_lowest_empty_state_percent": {"V 3d": 67, "S 3p": 23, "the rest": 10}}, "structure": {"cell": {"a": 12.262, "b": 7.712, "c": 16.247, "beta": 102.37}, "sites": [["K", "4e", 0, 0.1239, 0.25], ["K", "8f", 0.0626, 0.2412, 0.9987], ["K", "8f", 0.1602, 0.4044, 0.726], ["V", "8f", 0.2287, 0.3556, 0.4319], ["S", "8f", 0.0611, 0.4483, 0.3736], ["S", "8f", 0.1441, 0.0494, 0.636], ["S", "8f", 0.2245, 0.0619, 0.432]], "relaxed_in": "r²SCAN+rVV10", "starting_structure": "a guess, made by putting other elements into another crystal's structure, and relaxing or resizing it with learned potentials"}, "ground_state": {"method": "r²SCAN+rVV10", "program": "our DFT code", "energy_above_hull_meV_per_atom": 7, "magnetic_order": "ferrimagnetic", "kind_of_order_is_decided_in_this_method": false}, "notes_on_the_results": {"notes": ["The highest energy at which K 3p holds most of the states is −14.32 eV, and the next band begins 0.55 eV above that.", "The remaining notes are on the crystal's structure and ground state.", "The magnetic order is undecided, since a last start reached a state below the one that is given, and no other orders were tried there.", "Relaxed from the opposed order's symmetrised structure and larger moments, the crystal reaches a state with parallel spins that lies 30 meV per magnetic atom below the state that is given, with a gap of about 0.5 eV. That shifts atoms by up to 0.08 Å, and the gain includes any tilts or other moves that come with it. So it would distort, and the values are the undistorted crystal's.", "In its magnetic order, a distortion shifts atoms by up to 0.07 Å, which is averaged out in the structure that is given."]}, "run_times": {"this_property": ["Our DFT code, r²SCAN+rVV10 single point with density of states (26 atoms, 75 k-points, 324-point k-mesh for the density of states, spin-polarised): 25 min on 16 vCPUs (Intel Xeon)."]}}